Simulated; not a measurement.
{"formula": "Mg2PoS", "space_group": "I-42d", "property": "band gap", "method": {"name": "HSE06, without phonons or spin–orbit coupling, but for the values that name the coupling", "program": "dft", "known_error": "We have no test against measurement on compounds of Po or At, and in our tests on 56 of Tl, Pb or Bi, HSE06 without spin–orbit coupling missed the measured gap by 0.5 eV on average, and was usually too wide."}, "notes": ["The change that spin–orbit coupling makes to the gap is from HSE06 made self-consistent with it.", "In our tests on 16 gaps under 4 eV, HSE06 with the coupling was 0.2 eV narrower than measured on average, and it can be 1 eV narrower in an ionic crystal.", "The remaining notes are on the crystal's structure and ground state.", "Nearly all the compounds of Po from which the hull is built are copies of like elements' compounds, so a missing competing phase is likelier than usual."], "values": {"band_gap_eV": 2.4, "gap_type": "direct", "valence_top_at": "Γ", "conduction_bottom_at": "Γ", "least_direct_gap_eV": 2.4, "band_gap_with_spin_orbit_eV": 1.97, "least_direct_gap_with_spin_orbit_eV": 1.97}, "structure": {"cell": {"a": 6.154, "c": 12.069}, "sites": [["Mg", "8d", 0.3035, 0.25, 0.125], ["Po", "4a", 0, 0, 0], ["S", "4b", 0, 0, 0.5]], "relaxed_in": "r²SCAN+rVV10", "starting_structure": "a guess, made by putting other elements into another crystal's structure, with its cell estimated from like compounds, by learned potentials and a fit to DFT's volumes"}, "ground_state": {"method": "r²SCAN+rVV10", "program": "dft", "energy_above_hull_meV_per_atom": 67, "band_gap_eV": 2.2, "band_gap_with_spin_orbit_eV": 1.81, "magnetic_order": "none"}, "run_times": {"this_property": ["HSE06 single point with band energies (8 atoms, 75 k-points, bands at 5 k-points): 65 s on 16 vCPUs (Intel Xeon).", "HSE06 single point (8 atoms, 16 k-points): 11 s on 16 vCPUs (Intel Xeon).", "HSE06+SOC single point (8 atoms, 16 k-points): 83 s on 16 vCPUs (Intel Xeon).", "Together these used 42 vCPU-minutes."]}}